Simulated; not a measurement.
{"material": "P-3m1 Co₂AlSi₂(01-11) on I-42d CuGaSe₂(110)", "family": "metals on semiconductors and insulators", "design": {"substrate": "CuGaSe2", "film": "Co2AlSi2", "fit": 1}, "method": "One abrupt interface between two stoichiometric slabs in vacuum, at 0 K, with the film strained to the substrate. Indices are on the axes of each space group's standard setting. Each crystal was relaxed beforehand in r²SCAN+rVV10 in VASP. The learned potential PET-MAD ranked its faces and endings, and with D3 chose the arrangement, and but for magnetic metals and some other magnets set the film's thinning and inner displacements and each slab's far face, which DFT holds as they are. r²SCAN+rVV10 in our DFT code (PAW, 480 eV, dipole correction) relaxed up to 6 Å on each side of the interface, and the same atoms of each slab alone, for up to three pairs of endings. The values are those of the pair with the highest work of separation less the cost of its two cuts, which is the potential's less what the bare slabs gain in DFT. Band edges are those of the unstrained bulk crystals in HSE06, plus any spin–orbit shift from r²SCAN in VASP, lined up by the atoms' potentials in each slab's middle, and followed to the interface along any field there.", "check_against_measurements": {"summary": "The barriers were compared with published measurements on 249 pairs, whatever face was measured and with a pair's two barriers related by its measured gap, and were 0.45 eV off for electrons and 0.53 for holes (root mean square), with the largest misses on wide gaps. Their differences between two substrates under one metal beat predicting none, though for electrons only narrowly without the gaps of over 5 eV, but those between two metals on one substrate didn't: they were 0.44 eV off against 0.38, though 70% of those measured at 0.2 eV or more had the right sign. The works were compared with those of 62 pairs, mostly from liquid drops on ceramics or glass and then raised by 28% (the median by which the solid metals' calculated surface energies exceed their liquids' measured surface tensions), and were 0.76 J/m² too high on average, most of all on nitrides, SiC and diamond, and their differences were worse than predicting none (1.04 against 0.54 J/m²). The dipole is unchecked. Where two metals' barriers were calculated to differ by 0.65 eV or more, the measured difference was typically a third of that, so a ranking of metals is the calculation's, and may not hold in real contacts. The 25 electron barriers that were calculated at 0.6 eV or less, with 1.5 eV or more for holes, were 0.5 eV too low on average. About a fifth of the library was added after this comparison: most of its magnets, ordered alloys and semimetals, every crystal of over 24 atoms, and those with Pr, Nd or a noble gas. Eleven electron barriers with those metals, seven of them Cr's, were then 0.77 eV off, or 0.43 without Cr on BN, which was 2.2 eV too low. Three more were stopped unfinished.", "properties": {"electron barrier": {"bar": "missed, with an error in a change of substrate of 0.63 eV, against a bar of 0.40 and 1.31 for predicting no change", "least_change_taken_as_resolved": "0.65 eV"}, "hole barrier": {"bar": "missed, with an error in a change of substrate of 0.80 eV, against a bar of 0.40 and 1.71 for predicting no change", "least_change_taken_as_resolved": "0.8 eV"}}, "failed": {"a barrier's change between two metals on one substrate": "an error of 0.44 eV, against a bar of 0.40 and 0.38 for predicting no change", "work of separation": "an error in a change of 1.04 J/m², against a bar of 0.45 and 0.54 for predicting no change"}}, "known_limit": "Against measurements of liquid metals on crystals with a gap, this method's works of separation did worse than predicting no change. They are those of ideal, clean faces, and can be many times the measured ones, above all on diamond, SiC and nitrides. Our DFT code often warns that a k-mesh, which is shifted off Γ, lacks the crystal's symmetry. For 107 bulk crystals with that warning, the HSE06 gaps were within 0.1 eV of VASP's. Its effect on the slabs is untested.", "warnings": ["Nothing tests how far the two crystals would react in time, or whether this interface could be grown. Other faces, endings or oxygen contents can give very different values."], "caution": "Some of these results are doubtful; see the notes after them.", "substrate": {"formula": "CuGaSe2", "space_group": "I-42d", "lattice_lengths_A": [5.594, 5.594, 11.04], "face": "(110)", "cells_in_the_ending": 1, "outer_planes_before_relaxing": "CuGaSe₂, CuGaSe₂ at 2.0 Å", "on_the_relaxed_bare_face": "each element's outermost atom lies at a depth of 0.0 Å for Se, 0.9 Å for Ga and 0.9 Å for Cu", "hse06_gap_eV": 1.36, "r2scan_rvv10_gap_without_spin_orbit_coupling_eV": 0.59, "spin_orbit_coupling_included": true, "bare_ionisation_energy_eV": 5.6, "bare_electron_affinity_eV": 4.23}, "film": {"formula": "Co2AlSi2", "space_group": "P-3m1", "lattice_lengths_A": [3.884, 3.884, 4.58], "face": "(01-11)", "cells_in_the_ending": 1, "outer_planes_before_relaxing": "Si, Co at 0.4 Å, Al at 0.9 Å, Co at 1.3 Å", "on_the_relaxed_bare_face": "each element's outermost atom lies at a depth of 0.0 Å for Si, 0.2 Å for Co and 0.3 Å for Al", "note": "The lattice lengths are the unstrained crystal's, and the bare levels the strained film's.", "bare_work_function_eV": 4.68}, "fit": "4 cells of Co₂AlSi₂(01-11) on 2 of CuGaSe₂(110), with [2-1-10] along [1-10], in 87.3 Å² and 196 atoms; the film is strained by +1.8% and −2.9% in the plane and +1.0% along its normal", "values": {"electron_barrier_eV": 0.53, "hole_barrier_eV": 0.84, "work_of_separation_J_per_m2": 1.48, "shortest_distance_across_A": 2.34, "interface_dipole_eV": -0.08}, "standard_errors": {}, "definitions": {"electron_barrier_eV": "The substrate's conduction edge less the Fermi level.", "hole_barrier_eV": "The Fermi level less the substrate's valence edge.", "work_of_separation_J_per_m2": "The energy to part the interface into two relaxed slabs, with the film still strained.", "shortest_distance_across_A": "The shortest distance between an atom of the substrate and one of the film.", "interface_dipole_eV": "How far joining raises the film's levels against the substrate's, from where a common vacuum level puts them."}, "search": ["the learned potential PET-MAD, with D3's dispersion, relaxed 32 placings, and has a work of separation of 1.65 J/m² for this one", "CuGaSe₂ ends, before relaxing and in one cell of its face, in CuGaSe₂, CuGaSe₂ at 2.0 Å", "Co₂AlSi₂ ends, before relaxing and in one cell of its face, in Si, Co at 0.4 Å, Al at 0.9 Å, Co at 1.3 Å"], "other_endings": [], "bonding": "shortest distance across 2.34 Å (Si–Se, the film's atom first); contacts within 1.17 times their covalent radii and 0.7 Å of both atoms' shortest: Si–Se 4.6 per nm² at 2.34–2.41 Å, Co–Ga 4.6 per nm² at 2.38–2.42 Å, Co–Se 4.6 per nm² at 2.43–2.48 Å, Co–Cu 4.6 per nm² at 2.44–2.60 Å, Si–Cu 2.3 per nm² at 2.49–2.54 Å, Si–Ga 1.1 per nm² at 2.68 Å, Al–Cu 4.6 per nm² at 2.68–2.89 Å, Al–Ga 3.4 per nm² at 2.69–2.78 Å", "structure": {"cell_A": [[4.608, 6.431, 0.0], [-8.974, 6.431, 0.0], [0.0, 0.0, 50.4]], "symbols": "Se Cu Ga Se Se Cu Ga Se Se Cu Ga Se Se Cu Ga Se Se Cu Ga Se Se Cu Ga Se Se Cu Ga Se Se Cu Ga Se Se Cu Ga Se Se Cu Ga Se Se Cu Ga Se Se Cu Ga Se Se Cu Ga Se Se Cu Ga Se Se Cu Ga Se Se Cu Ga Se Se Cu Ga Se Se Cu Ga Se Se Cu Ga Se Se Cu Ga Se Se Cu Ga Se Se Cu Ga Se Se Cu Ga Se Se Cu Ga Se Si Co Al Co Si Si Co Al Co Si Si Co Al Co Si Si Co Al Co Si Si Co Al Co Si Si Co Al Co Si Si Co Al Co Si Si Co Al Co Si Si Co Al Co Si Si Co Al Co Si Si Co Al Co Si Si Co Al Co Si Si Co Al Co Si Si Co Al Co Si Si Co Al Co Si Si Co Al Co Si Si Co Al Co Si Si Co Al Co Si Si Co Al Co Si Si Co Al Co Si", "substrate_atoms": 96, "positions_from_the_learned_potential_A": [[-1.15, 5.7, 7.61], [-3.68, 9.84, 8.21], [-5.9, 6.82, 8.19], [-5.58, 8.9, 7.27], [0.1, 2.42, 9.62], [-6.47, 9.46, 9.41], [-2.25, 6.43, 9.61], [2.31, 5.52, 9.62], [-5.54, 8.83, 11.55], [-5.59, 6.42, 11.56], [-3.25, 9.66, 11.58], [-1.07, 5.65, 11.6], [2.34, 5.64, 13.54], [-2.18, 6.43, 13.56], [2.3, 3.22, 13.56], [0.02, 2.4, 13.57], [-1.07, 5.61, 15.52], [-3.27, 9.65, 15.53], [-5.58, 6.43, 15.53], [-5.54, 8.85, 15.55], [0.04, 2.42, 17.5], [2.3, 3.22, 17.51], [-2.18, 6.43, 17.51], [2.33, 5.61, 17.53], [-5.56, 8.83, 19.47], [-5.58, 6.43, 19.49], [-3.27, 9.65, 19.49], [-1.05, 5.64, 19.51], [2.34, 5.64, 21.45], [-2.18, 6.43, 21.47], [2.3, 3.22, 21.47], [0.02, 2.4, 21.48], [-1.07, 5.61, 23.43], [-3.27, 9.65, 23.45], [-5.58, 6.43, 23.45], [-5.54, 8.85, 23.46], [0.1, 2.41, 25.33], [2.32, 3.28, 25.41], [-2.18, 6.43, 25.43], [2.32, 5.67, 25.46], [-5.64, 8.7, 27.35], [-5.67, 6.29, 27.35], [-3.37, 9.51, 27.34], [-0.93, 5.7, 27.4], [2.21, 5.19, 29.13], [-4.21, 11.65, 29.73], [-6.24, 8.45, 29.71], [-0.09, 2.01, 29.09], [-7.94, 5.7, 7.61], [-1.49, 3.41, 8.21], [0.89, 6.82, 8.19], [-3.4, 2.47, 7.27], [-2.09, 8.85, 9.62], [0.32, 9.46, 9.41], [4.54, 6.43, 9.61], [-4.49, 5.52, 9.62], [1.25, 8.83, 11.55], [1.21, 6.42, 11.56], [-1.07, 3.23, 11.58], [-7.86, 5.65, 11.6], [-4.45, 5.64, 13.54], [-0.0, 0.0, 13.56], [0.12, 9.65, 13.56], [-2.16, 8.83, 13.57], [-3.25, 12.05, 15.52], [-1.09, 3.22, 15.53], [1.21, 6.43, 15.53], [-3.36, 2.42, 15.55], [-2.14, 8.85, 17.5], [-4.49, 3.22, 17.51], [-0.0, 0.0, 17.51], [-4.47, 5.61, 17.53], [1.23, 8.83, 19.47], [1.21, 6.43, 19.49], [-1.09, 3.22, 19.49], [-7.84, 5.64, 19.51], [-4.45, 5.64, 21.45], [-0.0, 0.0, 21.47], [-4.49, 3.22, 21.47], [-2.16, 8.83, 21.48], [-3.25, 12.05, 23.43], [-1.09, 3.22, 23.45], [1.21, 6.43, 23.45], [-3.36, 2.42, 23.46], [-2.15, 8.83, 25.38], [0.1, 9.62, 25.42], [-4.37, 12.85, 25.44], [-4.45, 5.58, 25.4], [-3.32, 2.56, 27.44], [1.31, 6.63, 27.48], [-1.04, 3.27, 27.25], [-3.31, 11.93, 27.47], [-4.1, 5.9, 29.1], [-0.96, 6.64, 29.7], [-3.14, 3.45, 29.73], [-1.77, 9.13, 29.11], [-6.12, 5.66, 43.13], [-1.72, 9.8, 42.88], [-4.08, 4.19, 42.73], [0.28, 8.37, 42.01], [-3.17, 10.84, 41.6], [-1.23, 9.45, 40.66], [-3.63, 3.87, 40.26], [0.81, 7.98, 39.77], [-2.66, 10.48, 39.28], [-5.06, 4.89, 38.91], [-3.14, 3.52, 37.93], [-6.56, 5.96, 37.54], [-2.1, 10.07, 37.05], [-4.56, 4.53, 36.57], [-0.04, 8.58, 36.16], [-6.06, 5.61, 35.2], [-1.54, 9.66, 34.81], [-3.99, 4.1, 34.34], [0.46, 8.22, 33.84], [-2.94, 10.72, 33.44], [-1.08, 9.26, 32.54], [-3.46, 3.67, 32.06], [-1.34, 4.69, 31.46], [-2.43, 10.32, 31.1], [-5.02, 4.85, 31.02], [1.82, 7.27, 43.13], [1.61, 4.98, 42.88], [3.86, 5.8, 42.73], [-5.36, 9.98, 42.01], [0.17, 6.01, 41.6], [2.11, 4.63, 40.66], [-4.66, 11.91, 40.26], [-4.83, 9.59, 39.77], [0.67, 5.65, 39.28], [2.88, 6.5, 38.91], [-4.17, 11.55, 37.93], [1.38, 7.57, 37.54], [1.23, 5.25, 37.05], [3.38, 6.14, 36.57], [-5.68, 10.19, 36.16], [1.89, 7.21, 35.2], [1.8, 4.84, 34.81], [3.97, 5.73, 34.35], [-5.17, 9.84, 33.84], [0.35, 5.84, 33.45], [2.33, 4.55, 32.55], [-4.45, 11.81, 32.13], [-7.02, 6.26, 31.44], [0.87, 5.47, 31.12], [2.98, 6.44, 30.97], [-3.82, 8.87, 43.13], [-4.03, 6.59, 42.88], [-1.78, 7.41, 42.73], [-2.03, 5.16, 42.01], [-5.47, 7.62, 41.6], [-3.53, 6.23, 40.66], [-1.33, 7.08, 40.26], [-1.49, 4.77, 39.77], [-4.97, 7.26, 39.28], [-2.76, 8.11, 38.91], [-0.83, 6.73, 37.93], [-4.26, 9.18, 37.54], [-4.41, 6.85, 37.05], [-2.26, 7.75, 36.57], [-2.34, 5.37, 36.16], [-3.75, 8.82, 35.2], [-3.85, 6.44, 34.8], [-1.69, 7.32, 34.35], [-1.86, 4.99, 33.84], [-5.28, 7.5, 33.44], [-3.38, 6.06, 32.55], [-1.15, 6.91, 32.11], [0.95, 7.8, 31.5], [-4.76, 7.13, 31.07], [-2.68, 8.0, 30.99], [-0.48, 4.05, 43.13], [-0.69, 1.77, 42.88], [1.56, 2.58, 42.73], [-7.67, 6.76, 42.01], [-2.13, 2.8, 41.6], [-0.2, 1.41, 40.66], [-6.97, 8.69, 40.26], [-7.13, 6.38, 39.77], [-1.63, 2.44, 39.28], [0.58, 3.28, 38.91], [-6.47, 8.34, 37.93], [-0.92, 4.36, 37.54], [-1.07, 2.03, 37.05], [1.08, 2.92, 36.57], [-7.98, 6.97, 36.16], [-0.42, 3.99, 35.2], [-0.5, 1.64, 34.8], [1.66, 2.52, 34.32], [-7.46, 6.65, 33.83], [-1.96, 2.64, 33.44], [-0.0, 1.31, 32.53], [-6.74, 8.58, 32.02], [-4.59, 9.52, 31.54], [-1.44, 2.29, 31.04], [0.64, 3.27, 31.02]], "relaxed_positions_A": [[-1.15, 5.7, 7.61], [-3.68, 9.84, 8.21], [-5.9, 6.82, 8.19], [-5.58, 8.9, 7.27], [0.1, 2.42, 9.62], [-6.47, 9.46, 9.41], [-2.25, 6.43, 9.61], [2.31, 5.52, 9.62], [-5.54, 8.83, 11.55], [-5.59, 6.42, 11.56], [-3.25, 9.66, 11.58], [-1.07, 5.65, 11.6], [2.34, 5.64, 13.54], [-2.18, 6.43, 13.56], [2.3, 3.22, 13.56], [0.02, 2.4, 13.57], [-1.07, 5.61, 15.52], [-3.27, 9.65, 15.53], [-5.58, 6.43, 15.53], [-5.54, 8.85, 15.55], [0.04, 2.42, 17.5], [2.3, 3.22, 17.51], [-2.18, 6.43, 17.51], [2.33, 5.61, 17.53], [-5.56, 8.83, 19.47], [-5.58, 6.43, 19.49], [-3.27, 9.65, 19.49], [-1.05, 5.64, 19.51], [2.34, 5.64, 21.45], [-2.18, 6.43, 21.47], [2.3, 3.22, 21.47], [0.02, 2.4, 21.48], [-1.07, 5.61, 23.43], [-3.27, 9.65, 23.45], [-5.58, 6.43, 23.45], [-5.54, 8.85, 23.46], [0.1, 2.4, 25.32], [2.31, 3.27, 25.42], [-2.17, 6.43, 25.44], [2.32, 5.65, 25.45], [-5.66, 8.69, 27.36], [-5.66, 6.28, 27.3], [-3.38, 9.49, 27.34], [-0.93, 5.69, 27.41], [2.23, 5.22, 29.13], [-4.2, 11.64, 29.76], [-6.23, 8.43, 29.75], [-0.07, 2.03, 29.08], [-7.94, 5.7, 7.61], [-1.49, 3.41, 8.21], [0.89, 6.82, 8.19], [-3.4, 2.47, 7.27], [-2.09, 8.85, 9.62], [0.32, 9.46, 9.41], [4.54, 6.43, 9.61], [-4.49, 5.52, 9.62], [1.25, 8.83, 11.55], [1.21, 6.42, 11.56], [-1.07, 3.23, 11.58], [-7.86, 5.65, 11.6], [-4.45, 5.64, 13.54], [0.0, 0.0, 13.56], [0.12, 9.65, 13.56], [-2.16, 8.83, 13.57], [-3.25, 12.05, 15.52], [-1.09, 3.22, 15.53], [1.21, 6.43, 15.53], [-3.36, 2.42, 15.55], [-2.14, 8.85, 17.5], [-4.49, 3.22, 17.51], [0.0, 0.0, 17.51], [-4.47, 5.61, 17.53], [1.23, 8.83, 19.47], [1.21, 6.43, 19.49], [-1.09, 3.22, 19.49], [-7.84, 5.64, 19.51], [-4.45, 5.64, 21.45], [0.0, 0.0, 21.47], [-4.49, 3.22, 21.47], [-2.16, 8.83, 21.48], [-3.25, 12.05, 23.43], [-1.09, 3.22, 23.45], [1.21, 6.43, 23.45], [-3.36, 2.42, 23.46], [-2.15, 8.83, 25.37], [0.11, 9.61, 25.43], [-4.36, 12.83, 25.46], [-4.44, 5.57, 25.38], [-3.32, 2.56, 27.44], [1.31, 6.62, 27.45], [-1.03, 3.27, 27.24], [-3.29, 11.92, 27.47], [-4.15, 5.86, 29.09], [-0.96, 6.65, 29.72], [-3.12, 3.46, 29.76], [-1.78, 9.1, 29.1], [-6.13, 5.67, 43.19], [-1.73, 9.82, 42.94], [-4.09, 4.21, 42.79], [0.27, 8.38, 42.07], [-3.17, 10.85, 41.66], [-1.24, 9.46, 40.72], [-3.64, 3.88, 40.32], [0.8, 8.0, 39.83], [-2.67, 10.49, 39.34], [-5.07, 4.9, 38.97], [-3.14, 3.53, 37.99], [-6.57, 5.98, 37.6], [-2.11, 10.08, 37.11], [-4.57, 4.54, 36.63], [-0.05, 8.6, 36.23], [-6.07, 5.62, 35.25], [-1.55, 9.68, 34.87], [-3.99, 4.11, 34.39], [0.45, 8.23, 33.87], [-2.96, 10.72, 33.48], [-1.09, 9.28, 32.59], [-3.46, 3.7, 32.1], [-1.34, 4.69, 31.51], [-2.44, 10.33, 31.15], [-5.02, 4.84, 31.05], [1.81, 7.28, 43.19], [1.6, 4.99, 42.94], [3.86, 5.81, 42.79], [-5.37, 9.99, 42.07], [0.16, 6.03, 41.66], [2.1, 4.64, 40.72], [-4.67, 11.92, 40.32], [-4.83, 9.6, 39.83], [0.66, 5.66, 39.34], [2.88, 6.51, 38.97], [-4.17, 11.57, 37.99], [1.38, 7.58, 37.6], [1.22, 5.26, 37.11], [3.37, 6.15, 36.63], [-5.69, 10.2, 36.23], [1.88, 7.22, 35.25], [1.79, 4.85, 34.87], [3.97, 5.74, 34.41], [-5.18, 9.85, 33.88], [0.35, 5.86, 33.5], [2.3, 4.55, 32.59], [-4.48, 11.81, 32.17], [-7.02, 6.25, 31.48], [0.86, 5.49, 31.16], [2.98, 6.43, 30.99], [-3.83, 8.89, 43.19], [-4.04, 6.6, 42.94], [-1.78, 7.42, 42.79], [-2.04, 5.17, 42.07], [-5.48, 7.64, 41.66], [-3.54, 6.25, 40.72], [-1.34, 7.1, 40.32], [-1.5, 4.78, 39.83], [-4.98, 7.27, 39.34], [-2.76, 8.12, 38.97], [-0.84, 6.74, 37.99], [-4.26, 9.19, 37.6], [-4.42, 6.87, 37.11], [-2.26, 7.76, 36.63], [-2.35, 5.38, 36.23], [-3.76, 8.83, 35.25], [-3.86, 6.45, 34.86], [-1.69, 7.33, 34.39], [-1.86, 5.01, 33.87], [-5.28, 7.49, 33.46], [-3.39, 6.09, 32.59], [-1.15, 6.93, 32.15], [0.95, 7.82, 31.54], [-4.76, 7.14, 31.1], [-2.67, 8.02, 31.02], [-0.49, 4.06, 43.19], [-0.7, 1.78, 42.94], [1.55, 2.6, 42.79], [-7.67, 6.78, 42.07], [-2.14, 2.81, 41.66], [-0.21, 1.42, 40.72], [-6.98, 8.71, 40.32], [-7.14, 6.39, 39.83], [-1.64, 2.45, 39.34], [0.57, 3.3, 38.97], [-6.48, 8.35, 37.99], [-0.93, 4.37, 37.6], [-1.08, 2.04, 37.11], [1.07, 2.94, 36.63], [-7.99, 6.99, 36.23], [-0.43, 4.01, 35.25], [-0.51, 1.65, 34.86], [1.66, 2.52, 34.38], [-7.48, 6.65, 33.87], [-1.95, 2.66, 33.46], [-0.03, 1.31, 32.57], [-6.75, 8.58, 32.07], [-4.6, 9.53, 31.58], [-1.45, 2.3, 31.07], [0.66, 3.27, 31.02]], "largest_force_eV_per_A": 0.021}, "notes_on_the_results": {"warnings": ["The joined cell has rearranged, moving an atom of Ga in CuGaSe₂ by 1.4 Å, and another search could end elsewhere."]}, "run_times": ["structure search with the learned potential PET-MAD and D3 (196 atoms): 422 s on 16 vCPUs (AMD EPYC).", "r²SCAN+rVV10 potentials and edges of a bulk crystal in our DFT code (8 atoms): 7 s on 16 vCPUs (AMD EPYC).", "HSE06 band edges of a bulk crystal in our DFT code (8 atoms): 14 s on 16 vCPUs (AMD EPYC).", "r²SCAN+rVV10 relaxation of a slab in our DFT code, 3 runs (96 to 196 atoms): 120 to 812 s each on 16 vCPUs (AMD EPYC, Intel Xeon).", "r²SCAN+rVV10 single point of a slab in our DFT code (196 atoms): 1,579 s on 60 vCPUs (Intel Xeon).", "r²SCAN+rVV10 single point of a slab in our DFT code, 2 runs (96 to 100 atoms): 61 to 262 s each on 16 vCPUs (AMD EPYC)."]}